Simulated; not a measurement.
{"title": "Ta dissolved in NbB₂", "series": ["Guests in NbB₂, between the sites", "Guests in NbB₂, on the Nb site", "Ta in conducting borides, oxides and phosphides, between the sites", "Ta in conducting borides, oxides and phosphides, on a metal's site"], "method": "Plane-wave PAW DFT in our DFT code, in a neutral periodic cell of the ideal crystal, of fixed size, at 0 K, with no zero-point energy or spin–orbit coupling. The learned potential PET-OMat-S 1.0 proposed starting structures, and gives none of the values. r²SCAN relaxed them with quicker settings: a 2×2×2 k-mesh, a smearing of 0.2 eV, coarser grids, larger cores for a host's late metals, and plane waves that fade out around 390 eV. r²SCAN's energies are single points at those structures, on a 6×6×5 mesh (interpolated from a coarser one) with that cutoff at 390 eV and a search for lower electronic and magnetic states, and are extrapolated from a smearing of 0.1 eV to none. PBEsol, RPBE and optB86b-vdW gave single points on the coarse mesh, with spin only where r²SCAN has moments and with those structures stretched to each one's own lattice, and take r²SCAN's correction for the mesh. Tantalum has 13 valence electrons.", "definitions": "A solution energy is that of putting one guest atom in the crystal, and is positive where that costs energy. The guest comes from body-centred cubic Ta. A removed host atom joins its own pure element (body-centred cubic Nb; α-rhombohedral B), so energies for different sites aren't for one equilibrium. A relaxation volume is by how much the defect would swell the crystal at a fixed shape (which the bulk modulus also assumes), from the cell's pressure. The strain energy is roughly what that swelling would take off the solution energy, and hasn't been taken off.", "known_errors": "These solution energies haven't been checked against measurements. In tests, a final mesh 1.6 times as dense moved 9 solution energies by 0.03 eV on average (0.9% of their size, and 0.06 eV at most). Cells of twice the size moved 15 solution energies by 0.05 eV on average (1.4% of their size, and 0.19 eV at most). VASP in our DFT code's place moved 9 solution energies by 0.01 eV on average (0.3% of their size, and 0.03 eV at most).", "host": {"name": "NbB₂", "structure": "AlB₂ type", "space_group": "P6/mmm (191)", "r²SCAN lattice constants, Å": [3.102, 3.102, 3.324], "r²SCAN bulk modulus, GPa": 297, "supercell": "192 sites, at least 12.41 Å from their images", "formation energy, eV per atom": {"r²SCAN": -0.75, "PBEsol": -0.79, "RPBE": -0.71, "optB86b-vdW": -0.74}, "r²SCAN mean Bader charges, e": {"Nb": 1.42, "B": -0.71}}, "sites": {"on the Nb site": {"solution energy, eV": {"against pure Nb": {"r²SCAN": 0.19, "PBEsol": 0.18, "RPBE": 0.21, "optB86b-vdW": 0.2}}, "agreement": "r²SCAN, PBEsol, RPBE and optB86b-vdW put it from 0.18 to 0.21 eV, a spread of 16% of r²SCAN's value.", "in r²SCAN": {"guest's nearest atoms' distances, Å": {"B": [2.44, 2.44, 2.44, 2.44, 2.44, 2.44, 2.44, 2.44, 2.44, 2.44, 2.44, 2.44], "Nb": [3.1, 3.1, 3.1, 3.1, 3.1, 3.1]}, "guest's Bader charge, e": 1.55, "guest's Bader volume, Å³": 11.5, "guest's moment, μB": 0.0, "relaxation volume, Å³": -0.4, "those distances in the perfect crystal, Å": {"B": [2.44, 2.44, 2.44, 2.44, 2.44, 2.44, 2.44, 2.44, 2.44, 2.44, 2.44, 2.44], "Nb": [3.1, 3.1, 3.1, 3.1, 3.1, 3.1]}, "guest's distance from the site, Å": 0.0, "largest move of a host atom, Å": 0.01, "strain energy of the fixed cell, eV": 0.0, "atoms around the guest (x y z from it, Å)": "B 0.00 1.79 1.66; B 0.00 -1.79 1.66; B 0.00 1.79 -1.66; B 0.00 -1.79 -1.66; B 1.55 0.89 1.66; B -1.55 0.89 1.66; B -1.55 -0.89 1.66; B 1.55 -0.89 1.66; B -1.55 0.89 -1.66; B 1.55 0.89 -1.66; B -1.55 -0.89 -1.66; B 1.55 -0.89 -1.66; Nb 3.10 0.00 0.00; Nb -3.10 0.00 0.00; Nb -1.55 2.69 0.00; Nb 1.55 2.69 0.00; Nb -1.55 -2.69 0.00; Nb 1.55 -2.69 0.00; Nb 0.00 0.00 3.32; Nb 0.00 0.00 -3.33"}}, "added, as an interstitial": {"solution energy, eV": {"r²SCAN": 11.23, "PBEsol": 11.46, "RPBE": 10.89, "optB86b-vdW": 11.06}, "agreement": "r²SCAN, PBEsol, RPBE and optB86b-vdW put it from 10.89 to 11.46 eV, a spread of 5% of r²SCAN's value.", "in r²SCAN": {"form": "The guest lies off the sites, 0.9 Å from the nearest. Empty or shared sites: B (0.9 Å from the guest), B (0.9 Å from the guest), Nb (2.2 Å from the guest). An atom of B (2.2 Å from the guest) lies off the sites, 1.63 Å from an atom of B. An atom of B (2.2 Å from the guest) lies off the sites, 1.63 Å from an atom of B. An atom of Nb (2.6 Å from the guest) lies off the sites, 2.12 Å from an atom of B.", "guest's nearest atoms' distances, Å": {"B": [2.23, 2.23, 2.39, 2.4, 2.44, 2.45], "Nb": [2.56, 2.57, 2.58, 2.62]}, "guest's Bader charge, e": 0.9, "guest's Bader volume, Å³": 12.4, "guest's moment, μB": 0.0, "relaxation volume, Å³": 30.0, "atoms around the guest (x y z from it, Å)": "B -0.91 0.08 2.03; B 0.51 -0.73 2.05; B 2.33 0.51 -0.12; B -0.73 2.28 -0.12; B -2.36 -0.57 -0.19; B 0.69 -2.34 -0.19; Nb 0.86 1.52 1.88; Nb -0.85 -1.48 -1.92; Nb 0.85 1.47 -1.95; Nb -1.10 -1.93 1.39; Nb 2.44 -1.38 1.44; Nb -2.29 1.31 -1.74; Nb 2.28 -1.32 -1.75; Nb -2.42 1.44 1.45; B 2.33 2.26 -0.09; B 0.79 3.15 -0.08; B -2.44 -2.36 -0.28; B -0.82 -3.29 -0.29", "strain energy of the fixed cell, eV": 0.47}}}, "notes_on_the_results": {"doubts": ["In r²SCAN this ideal crystal would gain by forming vacancies at any chemical potentials, so a real one probably differs from it, and nothing is given for an equilibrium."]}, "run_times": ["r²SCAN relaxation of the perfect supercell, in our DFT code (192 atoms): 84 s on 16 vCPUs (AMD EPYC).", "r²SCAN single points at the full cutoff, on the fine mesh with a search for lower electronic states, and on the coarse mesh, in our DFT code (192 atoms): 821 s on 16 vCPUs (AMD EPYC).", "single points in PBEsol, RPBE, optB86b-vdW, in our DFT code (192 atoms): 158 s on 8 vCPUs (AMD EPYC).", "relaxations of a reference crystal or molecule in each functional, in our DFT code, 8 runs (1 to 36 atoms): 5 to 49 s each on 8 vCPUs (AMD EPYC).", "a search for single sites' forms with the learned potential PET-OMat-S 1.0, which only proposes structures (192 atoms): 161 s on 4 vCPUs (AMD EPYC).", "r²SCAN relaxations of one site, in our DFT code (192 atoms): 239 s on 8 vCPUs (AMD EPYC).", "r²SCAN single points at the full cutoff, on the fine mesh with a search for lower electronic states, and on the coarse mesh, in our DFT code, 10 runs (192 to 193 atoms): 31 to 39 s each on one H100.", "single points in PBEsol, RPBE, optB86b-vdW, in our DFT code, 2 runs (192 to 193 atoms): 15 to 53 s each on one H100.", "a search for forms and paths with the learned potential PET-OMat-S 1.0, which only proposes structures, 2 runs (193 atoms): 7,389 to 10,173 s each on 8 vCPUs (AMD EPYC, Intel Xeon).", "a stretch of the search for the lowest path, which is many r²SCAN relaxations and elastic bands, in our DFT code (193 atoms): 1,213 s on one H100."]}